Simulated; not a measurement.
{"series": "Core-level shifts of C in bulk 2H-MoS₂", "what_changes": "its site, its partner and the charge", "about": "These values are gathered from the members' own records, and the series may have further members that aren't given here. A pair of members is compared in the methods that have both. The methods disagree on it if two put it in opposite orders, each by more than any stated margin, and it's otherwise too close to tell if one is within that margin. Signs are counted likewise. A percentage is null where the mean size is within the margin. Agreement between methods doesn't show that they're right.", "quantities": [{"quantity": "its C 1s shift, against the line of C_S(-2) in the same crystal, in eV", "methods_and_checks": ["Each is a ΔSCF shift in VASP, with a whole core hole, on r²SCAN's structure in a cell of 120 sites, and is positive for a higher binding energy. A small v is a vacancy. This method missed its lab check: r²SCAN's shifts of hosts' atoms were a mean 56% off those measured for the same bonds at surfaces, at interfaces and in films, mostly too large at charged defects and too small at neutral ones, and its shifts of guests were 89% off. That of Si–H in silicon had the wrong sign, and no metal's line was checked."], "members": [{"member": "C_S–C_S(-2)", "note": "The C has 1 C at 1.66 Å and 3 Mo at 2.03 Å.", "r²SCAN": 0.69, "HSE06": 0.68, "PBEsol": 0.61}, {"member": "C_S–Cl_S(-1)", "note": "The C has 3 Mo at 1.99 to 2.00 Å.", "r²SCAN": 0.59, "HSE06": 0.63, "PBEsol": 0.55}, {"member": "C_S–F_S(-1)", "note": "The C has 3 Mo at 1.94 to 1.99 Å and 1 F at 2.51 Å.", "r²SCAN": 0.78, "HSE06": 0.84, "PBEsol": 0.73}, {"member": "C_S–H_i(-1)", "note": "The C has 1 H at 1.09 Å and 3 Mo at 2.11 Å.", "r²SCAN": 0.96, "HSE06": 0.99, "PBEsol": 0.84}, {"member": "C_S–N_S(-1)", "note": "The C has 1 N at 1.58 Å and 3 Mo at 2.02 Å.", "r²SCAN": 1.82, "HSE06": 1.85, "PBEsol": 1.7}, {"member": "C_S–P_S(-1)", "note": "The C has 3 Mo at 2.01 Å and 1 P at 2.10 Å.", "r²SCAN": 1.82, "HSE06": 1.91, "PBEsol": 1.66}, {"member": "C_S–Re_Mo(-1)", "note": "The C has 1 Re at 1.97 Å and 2 Mo at 2.05 Å.", "r²SCAN": 0.7, "HSE06": 0.72, "PBEsol": 0.65}, {"member": "C_S–v_S(0)", "note": "The C has 3 Mo at 1.96 Å.", "r²SCAN": 1.76, "HSE06": 1.86, "PBEsol": 1.62}], "agreement": {"margin": 0.1, "all methods": {"on_each_member's_sign": {"agree": 8, "disagree": 0}, "on_each_pair's_order": {"agree": 20, "disagree": 0, "too_close_to_tell": 8}}, "HSE06 against r²SCAN": {"on_each_member's_sign": {"agree": 8, "disagree": 0}, "on_each_pair's_order": {"agree": 20, "disagree": 0, "too_close_to_tell": 8}, "mean_difference": 0.045, "mean_absolute_difference_as_percent_of_the_mean_size": 4.2, "mean_absolute_difference_in_changes_between_members_as_percent_of_their_mean_size": 6.9}, "PBEsol against r²SCAN": {"on_each_member's_sign": {"agree": 8, "disagree": 0}, "on_each_pair's_order": {"agree": 20, "disagree": 0, "too_close_to_tell": 8}, "mean_difference": -0.095, "mean_absolute_difference_as_percent_of_the_mean_size": 8.3, "mean_absolute_difference_in_changes_between_members_as_percent_of_their_mean_size": 8.7}}}]}